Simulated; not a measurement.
{"material": "Pm-3m YB₆(110) on P-3m1 CaMg₂Sb₂(0001)", "family": "metals on semiconductors and insulators", "design": {"substrate": "CaMg2Sb2", "film": "YB6", "fit": 1}, "method": "One abrupt interface between two stoichiometric slabs in vacuum, at 0 K, with the film strained to the substrate. Indices are on the axes of each space group's standard setting. Each crystal was relaxed beforehand in r²SCAN+rVV10 in VASP. The learned potential PET-MAD ranked its faces and endings, and with D3 chose the arrangement, and but for magnetic metals and some other magnets set the film's thinning and inner displacements and each slab's far face, which DFT holds as they are. r²SCAN+rVV10 in our DFT code (PAW, 480 eV, dipole correction) relaxed up to 6 Å on each side of the interface, and the same atoms of each slab alone, for up to three pairs of endings. The values are those of the pair with the highest work of separation less the cost of its two cuts, which is the potential's less what the bare slabs gain in DFT. Band edges are those of the unstrained bulk crystals in HSE06, plus any spin–orbit shift from r²SCAN in VASP, lined up by the atoms' potentials in each slab's middle, and followed to the interface along any field there.", "check_against_measurements": {"summary": "The barriers were compared with published measurements on 249 pairs, whatever face was measured and with a pair's two barriers related by its measured gap, and were 0.45 eV off for electrons and 0.53 for holes (root mean square), with the largest misses on wide gaps. Their differences between two substrates under one metal beat predicting none, though for electrons only narrowly without the gaps of over 5 eV, but those between two metals on one substrate didn't: they were 0.44 eV off against 0.38, though 70% of those measured at 0.2 eV or more had the right sign. The works were compared with those of 62 pairs, mostly from liquid drops on ceramics or glass and then raised by 28% (the median by which the solid metals' calculated surface energies exceed their liquids' measured surface tensions), and were 0.76 J/m² too high on average, most of all on nitrides, SiC and diamond, and their differences were worse than predicting none (1.04 against 0.54 J/m²). The dipole is unchecked. Where two metals' barriers were calculated to differ by 0.65 eV or more, the measured difference was typically a third of that, so a ranking of metals is the calculation's, and may not hold in real contacts. The 25 electron barriers that were calculated at 0.6 eV or less, with 1.5 eV or more for holes, were 0.5 eV too low on average. About a fifth of the library was added after this comparison: most of its magnets, ordered alloys and semimetals, every crystal of over 24 atoms, and those with Pr, Nd or a noble gas. Eleven electron barriers with those metals, seven of them Cr's, were then 0.77 eV off, or 0.43 without Cr on BN, which was 2.2 eV too low. Three more were stopped unfinished.", "properties": {"electron barrier": {"bar": "missed, with an error in a change of substrate of 0.63 eV, against a bar of 0.40 and 1.31 for predicting no change", "least_change_taken_as_resolved": "0.65 eV"}, "hole barrier": {"bar": "missed, with an error in a change of substrate of 0.80 eV, against a bar of 0.40 and 1.71 for predicting no change", "least_change_taken_as_resolved": "0.8 eV"}}, "failed": {"a barrier's change between two metals on one substrate": "an error of 0.44 eV, against a bar of 0.40 and 0.38 for predicting no change", "work of separation": "an error in a change of 1.04 J/m², against a bar of 0.45 and 0.54 for predicting no change"}}, "known_limit": "Against measurements of liquid metals on crystals with a gap, this method's works of separation did worse than predicting no change. They are those of ideal, clean faces, and can be many times the measured ones, above all on diamond, SiC and nitrides.", "warnings": ["Nothing tests how far the two crystals would react in time, or whether this interface could be grown. Other faces, endings or oxygen contents can give very different values."], "substrate": {"formula": "CaMg2Sb2", "space_group": "P-3m1", "lattice_lengths_A": [4.652, 4.652, 7.538], "face": "(0001)", "cells_in_the_ending": 1, "outer_planes_before_relaxing": "Mg, Sb at 0.9 Å, Ca at 2.8 Å", "on_the_relaxed_bare_face": "each element's outermost atom lies at a depth of 0.0 Å for Mg, 0.6 Å for Sb and 2.6 Å for Ca", "hse06_gap_eV": 1.17, "r2scan_rvv10_gap_without_spin_orbit_coupling_eV": 1.15, "spin_orbit_coupling_included": true, "bare_ionisation_energy_eV": 3.88, "bare_electron_affinity_eV": 2.7}, "film": {"formula": "YB6", "space_group": "Pm-3m", "lattice_lengths_A": [4.086, 4.086, 4.086], "face": "(110)", "cells_in_the_ending": 1, "outer_planes_before_relaxing": "B₂, B₂ at 1.1 Å, YB₂ at 2.0 Å, B₂ at 2.9 Å", "on_the_relaxed_bare_face": "each element's outermost atom lies at a depth of 0.0 Å for B and 1.6 Å for Y", "note": "The lattice lengths are the unstrained crystal's, and the bare levels the strained film's.", "bare_work_function_eV": 5.57}, "fit": "4 cells of YB₆(110) on 5 of CaMg₂Sb₂(0001), with [001] along [1-100], in 93.7 Å² and 187 atoms; the film is strained by +0.6% and −1.4% in the plane and −0.2% along its normal", "values": {"electron_barrier_eV": 0.69, "hole_barrier_eV": 0.49, "work_of_separation_J_per_m2": 1.54, "shortest_distance_across_A": 2.36, "interface_dipole_eV": 2.18}, "standard_errors": {}, "definitions": {"electron_barrier_eV": "The substrate's conduction edge less the Fermi level.", "hole_barrier_eV": "The Fermi level less the substrate's valence edge.", "work_of_separation_J_per_m2": "The energy to part the interface into two relaxed slabs, with the film still strained.", "shortest_distance_across_A": "The shortest distance between an atom of the substrate and one of the film.", "interface_dipole_eV": "How far joining raises the film's levels against the substrate's, from where a common vacuum level puts them."}, "search": ["the learned potential PET-MAD, with D3's dispersion, relaxed 32 placings of 2 pairs of endings, and has a work of separation of 1.60 J/m² for this one", "CaMg₂Sb₂ ends, before relaxing and in one cell of its face, in Mg, Sb at 0.9 Å, Ca at 2.8 Å", "YB₆ ends, before relaxing and in one cell of its face, in B₂, B₂ at 1.1 Å, YB₂ at 2.0 Å, B₂ at 2.9 Å"], "other_endings": ["in the same DFT with YB₆ ending in YB₂, B₂ at 0.9 Å, B₂ at 2.0 Å, YB₂ at 2.9 Å, which ranks 0.37 J/m² behind: electron barrier 0.96 eV, hole barrier 0.21 eV, dipole −0.24 eV and work of separation 1.18 J/m², with a bare work function of 3.42 eV for YB₆ and B–Mg nearest across (its joined cell's furthest atom, of B, moved 0.54 Å)"], "bonding": "shortest distance across 2.36 Å (B–Sb, the film's atom first); contacts within 1.17 times their covalent radii and 0.7 Å of both atoms' shortest: B–Sb 6.4 per nm² at 2.36–2.49 Å, B–Mg 8.5 per nm² at 2.48–2.59 Å", "structure": {"cell_A": [[0.0, 8.057, 0.0], [-11.63, -4.029, 0.0], [0.0, 0.0, 46.08]], "symbols": "Mg Sb Ca Sb Mg Mg Sb Ca Sb Mg Mg Sb Ca Sb Mg Mg Sb Ca Sb Mg Mg Sb Ca Sb Mg Mg Sb Ca Sb Mg Mg Sb Ca Sb Mg Mg Sb Ca Sb Mg Mg Sb Ca Sb Mg Mg Sb Ca Sb Mg Mg Sb Ca Sb Mg Mg Sb Ca Sb Mg Mg Sb Ca Sb Mg Mg Sb Ca Sb Mg Mg Sb Ca Sb Mg Y B B B B B B Y B B B B B B Y B B B B B B Y B B B B B B Y B B B B B B Y B B B B B B Y B B B B B B Y B B B B B B Y B B B B B B Y B B B B B B Y B B B B B B Y B B B B B B Y B B B B B B Y B B B B B B Y B B B B B B Y B B B B B B", "substrate_atoms": 75, "positions_from_the_learned_potential_A": [[-6.98, 1.35, 7.11], [-9.3, 2.69, 7.7], [-9.3, 0.0, 9.66], [-6.98, 1.34, 11.49], [-9.3, 2.69, 12.41], [-6.98, 1.34, 14.39], [-9.3, 2.69, 15.32], [-9.3, 0.0, 17.17], [-6.98, 1.34, 19.02], [-9.3, 2.69, 19.95], [-6.98, 1.34, 21.93], [-9.31, 2.69, 22.85], [-9.31, 0.05, 24.7], [-6.82, 1.42, 26.37], [-9.24, 2.67, 27.38], [-2.33, 1.35, 7.11], [-4.65, 2.69, 7.7], [-4.65, 0.0, 9.66], [-2.33, 1.34, 11.49], [-4.65, 2.69, 12.41], [-2.33, 1.34, 14.39], [-4.65, 2.69, 15.32], [-4.65, 0.0, 17.17], [-2.33, 1.34, 19.02], [-4.65, 2.69, 19.95], [-2.33, 1.34, 21.93], [-4.65, 2.68, 22.88], [-4.61, -0.06, 24.67], [-2.34, 1.49, 26.46], [-4.74, 2.76, 27.92], [-4.65, 5.38, 7.11], [-6.98, -1.34, 7.7], [-6.97, 4.03, 9.66], [-4.65, 5.37, 11.49], [-6.98, -1.34, 12.41], [-4.65, 5.37, 14.39], [-6.98, -1.34, 15.32], [-6.98, 4.03, 17.17], [-4.65, 5.37, 19.02], [-6.98, -1.34, 19.95], [-4.65, 5.37, 21.93], [-6.98, -1.34, 22.85], [-6.98, 4.08, 24.7], [-4.59, 5.38, 26.5], [-7.07, -1.36, 27.39], [-9.31, -2.68, 7.11], [-0.0, 2.69, 7.7], [-11.63, -4.03, 9.66], [-9.3, -2.69, 11.49], [0.0, 2.69, 12.41], [-9.3, -2.69, 14.39], [0.0, 2.69, 15.32], [0.0, 0.0, 17.17], [-9.3, -2.69, 19.02], [0.0, 2.69, 19.95], [-9.3, -2.69, 21.93], [-0.0, 2.68, 22.88], [-0.05, 8.0, 24.67], [-9.48, -2.61, 26.37], [-11.56, -1.26, 27.91], [-0.0, 5.38, 7.11], [-2.33, 6.72, 7.7], [-2.32, 4.03, 9.66], [-11.63, 1.34, 11.49], [-2.33, 6.71, 12.41], [-11.63, 1.34, 14.39], [-2.33, 6.71, 15.32], [-2.33, 4.03, 17.17], [-11.63, 1.34, 19.02], [-2.33, 6.71, 19.95], [-11.63, 1.34, 21.93], [-2.33, 6.72, 22.81], [-2.33, 4.12, 24.65], [-0.07, 5.38, 26.5], [-2.33, 6.86, 27.24], [-11.06, 2.67, 38.69], [-8.15, -0.6, 38.97], [-8.14, 1.9, 38.97], [-9.06, 0.65, 38.39], [-7.23, 0.65, 38.38], [-10.16, 0.65, 37.14], [-6.13, 0.65, 37.14], [-8.12, 2.66, 36.34], [-11.05, -0.56, 36.23], [-11.05, 1.86, 36.23], [-6.11, 0.65, 35.39], [-10.17, 0.65, 35.39], [-7.27, 0.65, 34.26], [-9.02, 0.65, 34.25], [-10.99, 2.67, 33.36], [-8.15, -0.56, 33.4], [-8.14, 1.86, 33.39], [-9.03, 0.65, 32.52], [-7.27, 0.63, 32.52], [-10.23, 0.65, 31.4], [-6.11, 0.62, 31.38], [-8.09, 2.65, 30.58], [-11.11, -0.57, 30.57], [-11.08, 1.85, 30.49], [-6.14, 0.68, 29.63], [-10.25, 0.6, 29.64], [-7.41, 0.78, 28.57], [-8.9, 0.61, 28.83], [-5.25, 2.67, 38.69], [-2.33, -0.6, 38.97], [-2.33, 1.9, 38.97], [-3.25, 0.65, 38.39], [-1.41, 0.65, 38.38], [-4.34, 0.65, 37.14], [-0.32, 0.65, 37.14], [-2.3, 2.66, 36.34], [-5.24, -0.56, 36.23], [-5.24, 1.86, 36.23], [-0.3, 0.65, 35.39], [-4.36, 0.65, 35.39], [-1.46, 0.65, 34.26], [-3.2, 0.65, 34.25], [-5.19, 2.68, 33.39], [-2.33, -0.56, 33.4], [-2.33, 1.86, 33.38], [-3.2, 0.64, 32.51], [-1.45, 0.64, 32.51], [-4.37, 0.62, 31.36], [-0.28, 0.63, 31.37], [-2.33, 2.66, 30.64], [-5.25, -0.56, 30.46], [-5.25, 1.86, 30.56], [-0.24, 0.69, 29.58], [-4.41, 0.69, 29.59], [-1.56, 0.84, 28.65], [-3.1, 0.84, 28.65], [-11.06, -1.36, 38.69], [-8.15, 3.43, 38.97], [-8.14, -2.12, 38.97], [-9.06, 4.68, 38.39], [-7.23, 4.68, 38.38], [-10.16, -3.38, 37.14], [-6.13, 4.68, 37.14], [-8.12, -1.37, 36.34], [-11.05, 3.47, 36.23], [-11.05, -2.17, 36.23], [-6.11, 4.68, 35.39], [-10.17, -3.38, 35.39], [-7.27, 4.68, 34.26], [-9.02, 4.68, 34.25], [-11.05, -1.35, 33.4], [-8.13, 3.46, 33.4], [-8.15, -2.17, 33.39], [-9.01, 4.66, 32.52], [-7.25, 4.68, 32.53], [-10.17, -3.41, 31.38], [-6.06, 4.68, 31.41], [-8.2, -1.38, 30.58], [-11.04, 3.47, 30.46], [-11.04, -2.17, 30.55], [-6.04, 4.62, 29.65], [-10.14, -3.35, 29.63], [-7.38, 4.64, 28.84], [-8.88, 4.81, 28.56], [-5.25, -1.36, 38.69], [-2.33, 3.43, 38.97], [-2.33, 5.93, 38.97], [-3.25, 4.68, 38.39], [-1.41, 4.68, 38.38], [-4.34, 4.68, 37.14], [-0.32, 4.68, 37.14], [-2.3, 6.69, 36.34], [-5.24, 3.47, 36.23], [-5.24, 5.89, 36.23], [-0.3, 4.68, 35.39], [-4.36, 4.68, 35.39], [-1.46, 4.68, 34.26], [-3.2, 4.68, 34.25], [-5.2, -1.35, 33.32], [-2.33, 3.47, 33.4], [-2.33, 5.9, 33.41], [-3.19, 4.7, 32.54], [-1.46, 4.7, 32.55], [-4.32, 4.7, 31.4], [-0.33, 4.7, 31.4], [-2.3, 6.72, 30.51], [-5.17, 3.46, 30.58], [-5.2, 5.88, 30.49], [-0.39, 4.67, 29.66], [-4.28, 4.66, 29.66], [-1.52, 4.84, 28.44], [-3.14, 4.84, 28.44]], "relaxed_positions_A": [[-6.98, 1.35, 7.11], [-9.3, 2.69, 7.7], [-9.3, 0.0, 9.66], [-6.98, 1.34, 11.49], [-9.3, 2.69, 12.41], [-6.98, 1.34, 14.39], [-9.3, 2.69, 15.32], [-9.3, 0.0, 17.17], [-6.98, 1.34, 19.02], [-9.3, 2.69, 19.95], [-6.98, 1.34, 21.93], [-9.31, 2.69, 22.86], [-9.33, 0.05, 24.71], [-6.83, 1.38, 26.37], [-9.2, 2.65, 27.47], [-2.33, 1.35, 7.11], [-4.65, 2.69, 7.7], [-4.65, 0.0, 9.66], [-2.33, 1.34, 11.49], [-4.65, 2.69, 12.41], [-2.33, 1.34, 14.39], [-4.65, 2.69, 15.32], [-4.65, 0.0, 17.17], [-2.33, 1.34, 19.02], [-4.65, 2.69, 19.95], [-2.33, 1.34, 21.93], [-4.65, 2.68, 22.87], [-4.59, -0.06, 24.68], [-2.33, 1.51, 26.51], [-4.8, 2.75, 28.01], [-4.65, 5.38, 7.11], [-6.98, -1.34, 7.7], [-6.97, 4.03, 9.66], [-4.65, 5.37, 11.49], [-6.98, -1.34, 12.41], [-4.65, 5.37, 14.39], [-6.98, -1.34, 15.32], [-6.98, 4.03, 17.17], [-4.65, 5.37, 19.02], [-6.98, -1.34, 19.95], [-4.65, 5.37, 21.93], [-6.97, -1.34, 22.86], [-6.95, 4.08, 24.71], [-4.58, 5.37, 26.56], [-7.08, -1.39, 27.47], [-9.31, -2.68, 7.11], [-0.0, 2.69, 7.7], [-11.63, -4.03, 9.66], [-9.3, -2.69, 11.49], [0.0, 2.69, 12.41], [-9.3, -2.69, 14.39], [0.0, 2.69, 15.32], [0.0, 0.0, 17.17], [-9.3, -2.69, 19.02], [0.0, 2.69, 19.95], [-9.3, -2.69, 21.93], [-0.0, 2.68, 22.87], [-0.06, 8.0, 24.68], [-9.46, -2.64, 26.37], [-11.48, -1.28, 28.0], [-0.0, 5.38, 7.11], [-2.33, 6.72, 7.7], [-2.32, 4.03, 9.66], [-11.63, 1.34, 11.49], [-2.33, 6.71, 12.41], [-11.63, 1.34, 14.39], [-2.33, 6.71, 15.32], [-2.33, 4.03, 17.17], [-11.63, 1.34, 19.02], [-2.33, 6.71, 19.95], [-11.63, 1.34, 21.93], [-2.33, 6.72, 22.81], [-2.32, 4.12, 24.67], [-0.07, 5.37, 26.56], [-2.33, 6.88, 27.34], [-11.06, 2.7, 38.81], [-8.15, -0.58, 39.09], [-8.14, 1.93, 39.09], [-9.06, 0.68, 38.51], [-7.23, 0.68, 38.51], [-10.16, 0.68, 37.26], [-6.13, 0.68, 37.26], [-8.11, 2.69, 36.46], [-11.05, -0.53, 36.35], [-11.05, 1.89, 36.35], [-6.11, 0.68, 35.51], [-10.17, 0.68, 35.51], [-7.27, 0.68, 34.38], [-9.02, 0.68, 34.37], [-11.03, 2.67, 33.59], [-8.15, -0.54, 33.51], [-8.14, 1.89, 33.5], [-9.03, 0.67, 32.64], [-7.28, 0.67, 32.63], [-10.23, 0.67, 31.51], [-6.12, 0.67, 31.47], [-8.09, 2.67, 30.71], [-11.11, -0.53, 30.65], [-11.06, 1.89, 30.58], [-6.13, 0.72, 29.7], [-10.21, 0.64, 29.75], [-7.36, 0.81, 28.59], [-8.85, 0.64, 28.93], [-5.25, 2.7, 38.81], [-2.33, -0.58, 39.09], [-2.33, 1.93, 39.09], [-3.25, 0.68, 38.51], [-1.41, 0.68, 38.51], [-4.34, 0.68, 37.26], [-0.32, 0.68, 37.26], [-2.3, 2.69, 36.46], [-5.24, -0.53, 36.35], [-5.23, 1.89, 36.35], [-0.3, 0.68, 35.51], [-4.36, 0.68, 35.51], [-1.46, 0.68, 34.38], [-3.2, 0.68, 34.37], [-5.21, 2.72, 33.6], [-2.33, -0.53, 33.51], [-2.33, 1.89, 33.49], [-3.2, 0.67, 32.62], [-1.46, 0.67, 32.62], [-4.37, 0.66, 31.46], [-0.29, 0.66, 31.46], [-2.32, 2.76, 30.71], [-5.26, -0.53, 30.54], [-5.24, 1.89, 30.64], [-0.26, 0.71, 29.69], [-4.4, 0.72, 29.69], [-1.57, 0.87, 28.74], [-3.09, 0.87, 28.73], [-11.06, -1.33, 38.81], [-8.15, 3.45, 39.09], [-8.14, -2.1, 39.09], [-9.06, 4.71, 38.51], [-7.23, 4.71, 38.51], [-10.16, -3.35, 37.26], [-6.13, 4.71, 37.26], [-8.11, -1.34, 36.46], [-11.05, 3.5, 36.35], [-11.05, -2.14, 36.35], [-6.11, 4.71, 35.51], [-10.17, -3.35, 35.51], [-7.27, 4.71, 34.38], [-9.02, 4.7, 34.37], [-11.05, -1.31, 33.6], [-8.14, 3.49, 33.51], [-8.15, -2.14, 33.5], [-9.01, 4.69, 32.62], [-7.25, 4.7, 32.64], [-10.17, -3.37, 31.47], [-6.06, 4.71, 31.51], [-8.18, -1.36, 30.71], [-11.03, 3.5, 30.54], [-11.05, -2.14, 30.64], [-6.07, 4.67, 29.76], [-10.16, -3.32, 29.7], [-7.43, 4.67, 28.93], [-8.92, 4.84, 28.59], [-5.25, -1.33, 38.81], [-2.33, 3.45, 39.09], [-2.33, 5.96, 39.09], [-3.25, 4.71, 38.51], [-1.41, 4.71, 38.51], [-4.34, 4.71, 37.26], [-0.32, 4.71, 37.26], [-2.3, 6.72, 36.46], [-5.24, 3.5, 36.35], [-5.23, 5.92, 36.35], [-0.3, 4.71, 35.51], [-4.36, 4.71, 35.51], [-1.46, 4.71, 34.38], [-3.2, 4.7, 34.37], [-5.23, -1.36, 33.59], [-2.33, 3.5, 33.51], [-2.33, 5.93, 33.53], [-3.19, 4.72, 32.65], [-1.47, 4.73, 32.65], [-4.32, 4.73, 31.5], [-0.33, 4.73, 31.5], [-2.32, 6.67, 30.69], [-5.18, 3.5, 30.65], [-5.22, 5.92, 30.58], [-0.38, 4.72, 29.75], [-4.28, 4.72, 29.75], [-1.52, 4.84, 28.53], [-3.14, 4.84, 28.53]], "largest_force_eV_per_A": 0.044}, "run_times": ["structure search with the learned potential PET-MAD and D3 (187 atoms): 410 s on 16 vCPUs (AMD EPYC).", "r²SCAN+rVV10 potentials and edges of a bulk crystal in our DFT code (5 atoms): 6 s on 16 vCPUs (Intel Xeon).", "HSE06 band edges of a bulk crystal in our DFT code (5 atoms): 7 s on 16 vCPUs (AMD EPYC).", "r²SCAN+rVV10 relaxation of a slab in our DFT code, 5 runs (75 to 187 atoms): 54 to 958 s each on 16 vCPUs (Intel Xeon).", "r²SCAN+rVV10 single point of a slab in our DFT code, 5 runs (75 to 187 atoms): 93 to 663 s each on 16 vCPUs (Intel Xeon)."]}